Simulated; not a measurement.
{"formula": "Ca4MgSi2N6", "space_group": "Fddd", "property": "band gap", "method": {"name": "HSE06, without phonons or spin–orbit coupling, but for the values that name the coupling", "program": "dft", "known_error": "In our tests on 150 semiconductors to which it gave 1 to 4 eV, HSE06 missed the measured gap by 0.3 eV on average, and was up to about 1 eV too narrow in ionic ones."}, "notes": ["HSE06's band edges were sought on its k-mesh, at points where the ground state's bands lie at or near their edges, and where its own levels pointed to a narrower gap. So a place that symmetry doesn't fix is usually taken from those bands, and is only rough.", "Coordinates of k are in the reciprocal axes of the conventional cell."], "values": {"band_gap_eV": 3.65, "gap_type": "indirect", "valence_top_at": "near k = (0.47, 0, 0)", "conduction_bottom_at": "Γ", "least_direct_gap_eV": 4.03, "least_direct_gap_at": "Γ", "band_gap_with_spin_orbit_eV": 3.65}, "structure": {"origin_choice": 2, "cell": {"a": 7.559, "b": 9.624, "c": 19.273}, "sites": [["Ca", "16g", 0.125, 0.125, 0.2876], ["Ca", "16g", 0.125, 0.125, 0.4729], ["Mg", "8a", 0.125, 0.125, 0.125], ["Si", "16e", 0.4682, 0.125, 0.125], ["N", "16f", 0.125, 0.4852, 0.125], ["N", "32h", 0.0884, 0.371, 0.4481]], "relaxed_in": "r²SCAN", "starting_structure": "a guess, made by putting other elements into another crystal's structure, and relaxing or resizing it with learned potentials"}, "ground_state": {"method": "r²SCAN", "program": "dft", "energy_above_hull_meV_per_atom": 0, "band_gap_eV": 3.05, "magnetic_order": "none"}, "notes_on_the_results": {"notes": ["Spin–orbit coupling doesn't change the gap in r²SCAN on this structure, and so is taken not to change HSE06's."]}, "run_times": {"this_property": ["HSE06 single point with band energies (26 atoms, 3×3×3 k-mesh, bands at 8 k-points): 38 s on 16 vCPUs (AMD EPYC).", "r²SCAN+SOC single point with band energies (26 atoms, 32 k-points, with a search for the band edges over many further k-points): 35 s on 16 vCPUs (AMD EPYC).", "Together these used 19 vCPU-minutes.", "Of these, the runs added for a study of the band edges with spin–orbit coupling (methods run: r²SCAN+SOC) used 9.3 vCPU-minutes.", "A calculation may also rest on runs that weren't added for it."]}}